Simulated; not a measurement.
{"series": "Adsorption of the methylaluminium chlorides on amorphous Si₃N₄ with 4.3 NH₂ and 4.3 NH per nm²", "what_changes": "the number of Cl", "about": "These values are gathered from the members' own records, and the series may have further members that aren't given here. A pair of members is compared in the methods that have both. The methods disagree on it if two put it in opposite orders, each by more than any stated margin, and it's otherwise too close to tell if one is within that margin. Signs are counted likewise. A percentage is null where the mean size is within the margin. Agreement between methods doesn't show that they're right.", "quantities": [{"quantity": "adsorption energy, in eV", "methods_and_checks": ["Plane-wave PAW DFT, with one adsorbate in a periodic slab's cell. A learned potential proposed the poses, r²SCAN+rVV10 relaxed the best, and the other functionals took its lowest structure, which they relaxed again on metals and left as it was elsewhere, so another form may be lower in them. Each value is for the lowest structure found in which the adsorbate stays whole, counted from the clean slab and the free adsorbate, and is negative for binding. A member that reacted in every start, or in effect in its lowest structure, is missing. Reactions weren't searched for and no barrier was calculated, so a member with no remark on a lower product may be only metastable too. Members can also differ in their cell, as each one's coverage shows, and unlike surfaces in their slab's thickness and in how fully they're ended."], "members": [{"member": "AlMe3", "note": "0.9 per nm²; Al bonded to the surface's N at 2.04 Å; counted from a metastable form of the clean slab; counted from the monomer, though its vapour can be largely dimers; its class is unchecked against measurements", "r²SCAN+rVV10": -1.65, "rev-vdW-DF2": -1.46, "RPBE-D3": -1.5, "HSE06-D3": -1.79, "ωB97M-V": -1.66}, {"member": "AlMe2Cl", "note": "0.9 per nm²; Al bonded to the surface's N at 1.97 Å, hydrogen-bonded; counted from a metastable form of the clean slab; counted from the monomer, though its vapour can be largely dimers; its class is unchecked against measurements", "r²SCAN+rVV10": -1.98, "rev-vdW-DF2": -1.81, "RPBE-D3": -1.81, "HSE06-D3": -2.14, "ωB97M-V": -2.0}, {"member": "AlCl3", "note": "0.9 per nm²; Al bonded to the surface's N at 1.91 Å, hydrogen-bonded; counted from a metastable form of the clean slab; counted from the monomer, though its vapour can be largely dimers; its class is unchecked against measurements", "r²SCAN+rVV10": -2.53, "rev-vdW-DF2": -2.34, "RPBE-D3": -2.34, "HSE06-D3": -2.73, "ωB97M-V": -2.56}], "agreement": {"margin": 0.05, "all methods": {"on_each_member's_sign": {"agree": 3, "disagree": 0}, "on_each_pair's_order": {"agree": 3, "disagree": 0}}, "rev-vdW-DF2 against r²SCAN+rVV10": {"on_each_member's_sign": {"agree": 3, "disagree": 0}, "on_each_pair's_order": {"agree": 3, "disagree": 0}, "mean_difference": 0.183, "mean_absolute_difference_as_percent_of_the_mean_size": 8.9, "mean_absolute_difference_in_changes_between_members_as_percent_of_their_mean_size": 2.3}, "RPBE-D3 against r²SCAN+rVV10": {"on_each_member's_sign": {"agree": 3, "disagree": 0}, "on_each_pair's_order": {"agree": 3, "disagree": 0}, "mean_difference": 0.17, "mean_absolute_difference_as_percent_of_the_mean_size": 8.3, "mean_absolute_difference_in_changes_between_members_as_percent_of_their_mean_size": 4.5}, "HSE06-D3 against r²SCAN+rVV10": {"on_each_member's_sign": {"agree": 3, "disagree": 0}, "on_each_pair's_order": {"agree": 3, "disagree": 0}, "mean_difference": -0.167, "mean_absolute_difference_as_percent_of_the_mean_size": 8.1, "mean_absolute_difference_in_changes_between_members_as_percent_of_their_mean_size": 6.8}, "ωB97M-V against r²SCAN+rVV10": {"on_each_member's_sign": {"agree": 3, "disagree": 0}, "on_each_pair's_order": {"agree": 3, "disagree": 0}, "mean_difference": -0.02, "mean_absolute_difference_as_percent_of_the_mean_size": 1.0, "mean_absolute_difference_in_changes_between_members_as_percent_of_their_mean_size": 2.3}}}]}